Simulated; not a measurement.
{"film": "amorphous In–Ga–Sn–Zn oxide (In:Ga:Sn:Zn = 2:1:1:2)", "defect": "one H in an oxygen vacancy", "series": "Single H atoms in oxygen vacancies in amorphous In–Ga–Sn–Zn oxide (In:Ga:Sn:Zn = 2:1:1:2), from site to site", "method": "Plane-wave PAW DFT in our DFT code, at the one k-point (¼, ¼, ¼) and at the film's own fixed lattice. r²SCAN found the structures, with the middle of a smooth cutoff at 330 eV in the searches and then at 540 eV. HSE06, DD-PBE0 and HISS are single points at those structures, at 510 eV. DD-PBE0 has 1/ε∞ = 0.259 of exact exchange, by the film's calculated ε∞, and HISS is a double range-separated hybrid. An even number of electrons was relaxed without spin, and then tested for a lower magnetic state in r²SCAN, but in the hybrids only at saddles with a narrow gap. \"HSE06, relaxed\" is no single point, but has each structure converged again in HSE06. At each charge DFT relaxed starting structures about the site, and for a full shell that stayed there a learned potential proposed more. The lowest form at the site was taken, which needn't be the lowest in the cell. Where hops were searched, it then settled, step by step, into any lower minimum that it reaches with its electrons kept, either over less than 0.2 eV or, if that minimum is no hop away, by a way no higher than its lowest hop. Values are for the settled form unless they say otherwise. Only forms with the H on metal were searched, and a hydroxyl beside trapped electrons may lie lower, as one did by 1.1 eV in r²SCAN in a cell of amorphous SnO₂. Further electrons count as the defect's if a metal within 4.2 Å of the H has a good share of them, so their trap may be a new bond beside it. Some starts at −1 moved metals, an O or the H by 1 to 3 Å to make room for one, and how fast such a form arises is unknown. The learned potential followed up only the first round of those starts, and only where that gave a new or lower form. A hop moves an O or H by over 1.5 Å to another site, or changes what an H is bonded to. It keeps any trapped electrons at every minimum and saddle on its way, and in r²SCAN has a barrier back of at least 0.15 eV. Its barrier is r²SCAN's highest saddle over the start, with no zero-point energy or correction for images. Where it has several, those within 0.1 eV of that one were tested too, and some lower ones, as where its prefactor is large. Its rate adds the waiting time over any of them that lengthens the wait by a quarter or more in some method. An untested one may still be the slowest. A rate is along that one way, and counts no time in any minimum but the start. A hop's end may fall further. A single hop may be undone, so these aren't the activation energies of diffusion. Climbing-image nudged elastic bands (NEBs) ran towards the likeliest neighbouring minima. A saddle was sought at each hump, and any that converged was relaxed down both sides, until saddles, or NEBs with no hump, joined the two ends, or a few rounds had run. The lowest hops found are given, with each sort of end in turn. Rates are from harmonic transition-state theory with quantum modes and no thermal expansion, times Skodje and Truhlar's tunnelling factor for a parabolic barrier. A prefactor is one saddle's rate divided by exp(−barrier/kT), so it includes the zero-point energy, which the barrier leaves out. Every method's rate has r²SCAN's prefactor, in which any other mode within 15 cm⁻¹ of zero counts as 15. The modes are the whole cell's, at the lower cutoff. Structures and charges are r²SCAN's. A metal counts as bonded to O and to H within 2.65 and 2.45 Å for In, 2.35 and 2.2 Å for Ga, 2.6 and 2.35 Å for Sn and 2.5 and 2.25 Å for Zn. A bond to O is broken or made if it passes that by 0.15 Å on both sides. Coordinates are in Å from the O, the vacant site, the H or the middle of two H.", "film's_making": "The film is modelled by 6 cubic and periodic cells of 145 atoms, with no surface and no hydrogen of their own. They're fully oxidised (In at +3, Ga at +3, Sn at +4, Zn at +2), so no cation dopes them, and they have no carriers. A learned potential cooled each from a melt, at 30 K/ps from 1,900 to 700 K, at no pressure. Its cations began mixed at random, and cells so small can't show whether they would separate. 1 more of this film's cells was dropped for beginning to crystallise. r²SCAN relaxed the cells to zero pressure, though a cube keeps a shear stress, mostly of 1 to 2 GPa, and aged them: it put a vacancy (neutral, and +2) or a proton at each O, or a hydride beside each metal atom, relaxed, undid that and relaxed again, and kept forms that were over 0.04 eV lower with no O–O or metal–metal bond. A wider search can still find lower ones. A sputtered or ALD film isn't made so, and its structure may differ.", "known_errors": "A random sample of defects was repeated, across some tens of amorphous oxides of In or Sn with various other cations. At the same structures, 55 r²SCAN barriers differed in VASP by 0.04 eV (root mean square; 5% of their mean). Against the RPA at the same structures, 227 barriers differed by 14% of their mean in r²SCAN, 8% in HSE06, 7% in DD-PBE0 and 18% in HISS (root mean squares). On average r²SCAN's were 7% lower, and HISS's 7% higher. The following tests are of the same methods in amorphous In–Ga–Zn oxides, and not in this film. At 34 sites r²SCAN's search was repeated with twice the effort and another seed. Of their 50 lowest barriers, 37 stayed within 0.05 eV. The rest moved by a median of 24%, and three several-fold, mostly as the defect began in another form. At the full cutoff and with opposite finite differences, 12 hops' r²SCAN prefactors moved by 0.08 of a decade (root mean square; 20%), but the harmonic approximation itself wasn't tested. Converged again in cells eight times as large, in r²SCAN at the lower cutoff, 61 barriers moved by 0.10 eV (root mean square; 12% of their mean), and most where the defect rearranges the film widely. Nine more had saddles whose filled level lay over r²SCAN's conduction edge or within 0.3 eV of it, and at least four of those ionised. Even with their electrons kept at the defect, the nine fell by 25% on average (17% in HSE06 at those structures), and two by over 75%.", "lab_check": "Nothing that this method gives for defects in this film has been checked against measurements. Against six measured amorphous oxides with Sn or Mg, HSE06's gaps were on average 31% too narrow, and HISS's and DD-PBE0's 12 and 15% off (root mean squares). What follows is of the same method in oxides of In, Ga and Zn alone. We found no measured barrier or rate that is known to be this defect's, so these values are unchecked. Models of films' anneals and transistors' drift that were built on like calculations have missed their tests against measurements.", "cell": {"atoms": "In20 Ga10 Sn10 Zn20 O85", "side_Å": 12.18, "film's_density_g/cm³": 6.36}, "site": "cell 4, site 111 (InGa2Zn), an O that was chosen at random, apart from its cell's others", "charges": [{"charge": "+1", "start": {"vacant_O_site_in_the_perfect_film": {"its_metals_(and_how_many_O_each_has)": "Ga at 1.87 Å (4 O), Ga at 1.89 Å (4 O), Zn at 2.11 Å (5 O), In at 2.26 Å (6 O)", "Bader_charge_e": -1.32, "electron's_potential_energy_over_the_mean_at_O_eV": -0.44}, "hydrogen_is": "H on metal", "hydrogen": [{"nearest_O_Å": 2.628, "its_metals": "Ga at 1.63 Å (3 O), Ga at 2.10 Å (4 O)", "Bader_charge_e": -0.48}]}, "search": "36 relaxations at neighbouring places, 21 NEBs and 24 saddles", "ionising": "It can give electrons to the conduction band, as it becomes a hydroxyl. In r²SCAN the lowest such way found has its top 1.12 eV over the start. That is only an upper bound, and has no rate, since the band lies well over its true edge at this k-point.", "hops": [{"hop": "from H on metal to a hydroxyl", "saddles_on_the_way": 1, "H_moves_Å": [2.06], "film's_change": {"furthest_move": "Ga by 0.73 Å", "move_over_0.5_Å": "1 Ga and 1 Zn", "bonds_broken": "1 Ga–O"}, "saddle": {"its_unstable_mode_moves_most": "H", "hydrogen": [{"nearest_O_Å": 1.444, "next_O_Å": 2.6, "between_those_O_Å": 2.8, "nearest_O's_metals": "Zn at 1.96 Å (5 O), In at 2.14 Å (5 O), In at 2.15 Å (6 O)", "its_metals": "Ga at 1.82 Å (3 O), Ga at 1.94 Å (3 O), In at 2.43 Å (5 O)", "Bader_charge_e": -0.13}], "atoms_within_3.5_Å_of_the_moving_H_xyz": "H 0.00 0.00 0.00; O 0.78 0.78 -0.93; Ga 0.02 -1.82 -0.11; Ga -1.20 0.27 1.50; In 2.40 0.16 0.33; O 1.92 -1.71 -0.38; O -0.79 2.11 1.31; In -0.31 2.64 -0.86; Zn 0.98 -0.11 -2.66; O -0.93 -2.29 -1.58; O -2.72 -0.59 1.04; O -2.17 1.71 -1.13; O 1.96 1.29 2.21; O 0.09 -3.26 1.07; Ga 0.88 2.75 1.90", "imaginary_wavenumber_cm⁻¹": 1191}, "end": {"hydrogen_is": "a hydroxyl", "hydrogen": [{"nearest_O_Å": 0.976, "next_O_Å": 2.63, "between_those_O_Å": 3.09, "nearest_O's_metals": "Zn at 2.01 Å (5 O), In at 2.22 Å (6 O), In at 2.29 Å (5 O)", "Bader_charge_e": 0.53}], "trapped_electrons": {"of_the_highest_filled_level": "Ga with 3 O has 14% (and gains 0.58 e), Ga with 3 O has 13% (and gains 0.62 e)", "closest_of_those_metals": "Ga–Ga at 2.62 Å, against 3.29 in the perfect film"}}, "end_over_the_start_eV": {"r²SCAN": 0.19, "HSE06": 0.15, "DD-PBE0": 0.16, "HISS": 0.31, "HSE06, relaxed": 0.15}, "barrier_eV": {"r²SCAN": 1.07, "HSE06": 1.14, "DD-PBE0": 1.16, "HISS": 1.38, "HSE06, relaxed": 1.14}, "barrier's_range_across_methods": {"eV": 0.31, "percent_of_their_mean": 26}, "zero-point_change_eV": -0.07, "rates": {"100 °C": {"prefactor_THz": 450.0, "log10_of_the_rate_per_second": {"r²SCAN": 0.2, "HSE06": -0.8, "DD-PBE0": -1.0, "HISS": -4.0, "HSE06, relaxed": -0.7}, "range_in_decades": 4.1, "H's_rate_over_D's": 3.1}, "250 °C": {"prefactor_THz": 180.0, "log10_of_the_rate_per_second": {"r²SCAN": 3.9, "HSE06": 3.3, "DD-PBE0": 3.1, "HISS": 1.0, "HSE06, relaxed": 3.3}, "range_in_decades": 3.0, "H's_rate_over_D's": 2.0}, "400 °C": {"prefactor_THz": 130.0, "log10_of_the_rate_per_second": {"r²SCAN": 6.1, "HSE06": 5.6, "DD-PBE0": 5.4, "HISS": 3.8, "HSE06, relaxed": 5.6}, "range_in_decades": 2.3, "H's_rate_over_D's": 1.7}}}, {"hop": "H moves among the metals", "saddles_on_the_way": 1, "H_moves_Å": [3.02], "film's_change": {"furthest_move": "Ga by 1.15 Å", "move_over_0.5_Å": "1 Ga, 3 O and 4 Zn", "bonds_broken": "5 Zn–O", "bonds_made": "1 In–O, 1 Ga–O, 1 Sn–O and 2 Zn–O"}, "saddle": {"its_unstable_mode_moves_most": "H", "hydrogen": [{"nearest_O_Å": 2.306, "its_metals": "Zn at 1.71 Å (3 O), Zn at 1.83 Å (4 O), Ga at 2.08 Å (3 O)", "Bader_charge_e": -0.44}], "atoms_within_3.5_Å_of_the_moving_H_xyz": "H 0.00 0.00 0.00; Zn -1.64 0.42 0.24; Zn 0.14 -1.80 0.31; Ga 1.82 0.27 -0.97; O 2.09 -0.88 0.44; O -0.98 2.27 0.30; O 0.83 0.12 -2.46; O -1.25 -1.77 1.68; O -2.28 -0.26 -1.52; O -0.56 -2.51 -1.43; Zn -0.81 -1.01 -2.76; O 0.82 -0.02 3.17; Zn 2.50 -0.03 2.16", "imaginary_wavenumber_cm⁻¹": 102}, "end": {"hydrogen_is": "H on metal", "hydrogen": [{"nearest_O_Å": 2.551, "its_metals": "Zn at 1.59 Å (3 O), Zn at 1.69 Å (3 O)", "Bader_charge_e": -0.39}]}, "end_over_the_start_eV": {"r²SCAN": 1.32, "HSE06": 1.4, "DD-PBE0": 1.4, "HISS": 1.36, "HSE06, relaxed": 1.4}, "barrier_eV": {"r²SCAN": 1.64, "HSE06": 1.71, "DD-PBE0": 1.72, "HISS": 1.81, "HSE06, relaxed": 1.7}, "barrier's_range_across_methods": {"eV": 0.16, "percent_of_their_mean": 10}, "zero-point_change_eV": -0.02, "rates": {"100 °C": {"prefactor_THz": 59.0, "log10_of_the_rate_per_second": {"r²SCAN": -8.4, "HSE06": -9.4, "DD-PBE0": -9.4, "HISS": -10.6, "HSE06, relaxed": -9.3}, "range_in_decades": 2.2, "H's_rate_over_D's": 1.1}, "250 °C": {"prefactor_THz": 59.0, "log10_of_the_rate_per_second": {"r²SCAN": -2.0, "HSE06": -2.7, "DD-PBE0": -2.8, "HISS": -3.6, "HSE06, relaxed": -2.7}, "range_in_decades": 1.6, "H's_rate_over_D's": 1.1}, "400 °C": {"prefactor_THz": 59.0, "log10_of_the_rate_per_second": {"r²SCAN": 1.5, "HSE06": 0.9, "DD-PBE0": 0.9, "HISS": 0.2, "HSE06, relaxed": 1.0}, "range_in_decades": 1.2, "H's_rate_over_D's": 1.1}}}, {"hop": "from H on metal to a hydroxyl", "saddles_on_the_way": 1, "H_moves_Å": [3.09], "film's_change": {"furthest_move": "Ga by 1.11 Å", "move_over_0.5_Å": "2 Ga", "bonds_broken": "2 Ga–O", "bonds_made": "1 Ga–O"}, "saddle": {"its_unstable_mode_moves_most": "H", "hydrogen": [{"nearest_O_Å": 1.275, "next_O_Å": 2.33, "between_those_O_Å": 2.75, "nearest_O's_metals": "Ga at 1.85 Å (4 O), Ga at 1.96 Å (4 O), In at 2.31 Å (6 O)", "Bader_charge_e": 0.13}], "atoms_within_3.5_Å_of_the_moving_H_xyz": "H 0.00 0.00 0.00; O -0.34 1.17 0.38; Ga -1.72 0.18 1.13; Ga -0.02 -1.91 -0.78; O 1.10 0.73 -1.92; In 2.29 -0.13 -0.41; O 2.06 1.01 1.55; In -0.27 2.26 -1.65; Ga 0.94 2.40 1.19; O -2.80 -0.96 0.27; O -0.98 0.04 2.83; O 1.95 -2.01 -1.20; O -2.19 1.43 -1.83; Zn 0.97 0.36 3.18; Zn 0.63 -2.71 2.02", "imaginary_wavenumber_cm⁻¹": 1432}, "end": {"hydrogen_is": "a hydroxyl", "hydrogen": [{"nearest_O_Å": 0.964, "next_O_Å": 2.38, "between_those_O_Å": 2.65, "nearest_O's_metals": "Ga at 1.95 Å (3 O), In at 2.19 Å (6 O), Zn at 2.48 Å (5 O)", "Bader_charge_e": 0.56}], "trapped_electrons": {"of_the_highest_filled_level": "Ga with 3 O has 17% (and gains 0.66 e), Ga with 3 O has 13% (and gains 0.52 e)", "closest_of_those_metals": "Ga–Ga at 2.55 Å, against 3.29 in the perfect film"}}, "end_over_the_start_eV": {"r²SCAN": 0.15, "HSE06": 0.14, "DD-PBE0": 0.16, "HISS": 0.34, "HSE06, relaxed": 0.13}, "barrier_eV": {"r²SCAN": 1.78, "HSE06": 1.87, "DD-PBE0": 1.9, "HISS": 2.19, "HSE06, relaxed": 1.87}, "barrier's_range_across_methods": {"eV": 0.41, "percent_of_their_mean": 21}, "zero-point_change_eV": -0.08, "rates": {"100 °C": {"prefactor_THz": 1900.0, "log10_of_the_rate_per_second": {"r²SCAN": -8.8, "HSE06": -10.0, "DD-PBE0": -10.3, "HISS": -14.3, "HSE06, relaxed": -9.9}, "range_in_decades": 5.5, "H's_rate_over_D's": 5.9}, "250 °C": {"prefactor_THz": 380.0, "log10_of_the_rate_per_second": {"r²SCAN": -2.6, "HSE06": -3.4, "DD-PBE0": -3.7, "HISS": -6.5, "HSE06, relaxed": -3.4}, "range_in_decades": 3.9, "H's_rate_over_D's": 2.4}, "400 °C": {"prefactor_THz": 230.0, "log10_of_the_rate_per_second": {"r²SCAN": 1.0, "HSE06": 0.4, "DD-PBE0": 0.2, "HISS": -2.1, "HSE06, relaxed": 0.4}, "range_in_decades": 3.1, "H's_rate_over_D's": 1.9}}}]}], "note_on_the_runs": "A run of rough relaxations has up to four, with the time of all and the steps of the longest.", "run_times": ["rough r²SCAN relaxations of a search, in our DFT code, 9 runs (145 atoms): 494 to 1,073 s each on 4 vCPUs (AMD EPYC, Intel Xeon).", "rough r²SCAN bands, with their saddles and descents, in our DFT code, 21 runs (145 atoms): 170 to 4,156 s each on 4 vCPUs (AMD EPYC, Intel Xeon).", "r²SCAN saddle search and single point, in our DFT code, 4 runs (145 atoms): 247 to 371 s each on 8 vCPUs (Intel Xeon).", "single points in HSE06, DD-PBE0, HISS, with the search for lower states, in our DFT code, 6 runs (145 atoms): 37 to 87 s each on one H100.", "HSE06 saddle search and single point, in our DFT code, 3 runs (145 atoms): 27 to 35 s each on one H100.", "r²SCAN relaxation and single point, in our DFT code, 3 runs (145 atoms): 193 to 451 s each on 8 vCPUs (Intel Xeon).", "HSE06 relaxation and single point, in our DFT code, 3 runs (145 atoms): 24 to 29 s each on one H100.", "the whole cell's rough r²SCAN force constants, by finite differences, in our DFT code, 4 runs (145 atoms): 143 to 171 s each on one H100."]}